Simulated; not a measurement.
{"formula": "Ba3Tc2O9", "space_group": "R-3m", "property": "magnetic ordering temperature, exchange couplings and magnons", "method": {"name": "r²SCAN linear response, with a classical Monte Carlo", "program": "The DFT code and UppASD 6.0.2"}, "notes": ["These values belong to the calculated collinear order, which may well not be the real one, and another order would have others.", "The spins are turned slightly, with all the electrons free to relax, and the energy is mapped on E = −Σ J e·e over pairs of unit vectors, so a positive J favours parallel spins.", "The Curie–Weiss temperature is much rougher than an ordering temperature, and can have the wrong sign where couplings compete.", "A coupling's neighbours are the number of such pairs that an atom of its first site has, on average.", "The remaining notes are on the crystal's structure and ground state.", "Without a U, r²SCAN can turn an insulating oxide or halide with moments into a metal.", "r²SCAN can give a metal moments that are too large, or that the real one lacks, and can choose the wrong order."], "caution": "Some of these results are doubtful; see the notes after them.", "values": {"curie_temperature_K": null, "mean_field_temperature_K": 370, "curie_weiss_temperature_K": 370, "model_keeps_the_order": true, "magnon_bandwidth_meV": 409, "mean_spins_with_what_they_induce_μB": {"Tc": 1.0}, "chief_couplings": [{"pair": "Tc–Tc", "distance_Å": 4.12, "neighbours": 3, "J_meV": 28.6}, {"pair": "Tc–Tc", "distance_Å": 4.42, "neighbours": 1, "J_meV": 27.4}, {"pair": "Tc–Tc", "distance_Å": 5.7, "neighbours": 6, "J_meV": 1.2}, {"pair": "Tc–Tc", "distance_Å": 7.64, "neighbours": 6, "J_meV": -1.8}, {"pair": "Tc–Tc", "distance_Å": 9.06, "neighbours": 6, "J_meV": -1.6}]}, "structure": {"cell": {"a": 5.701, "c": 20.692}, "sites": [["Ba", "3a", 0, 0, 0], ["Ba", "6c", 0, 0, 0.2145], ["Tc", "6c", 0, 0, 0.3933], ["O", "9e", 0.5, 0, 0], ["O", "18h", 0.1577, 0.8423, 0.5619]], "relaxed_in": "r²SCAN", "starting_structure": "a guess, made by putting other elements into another crystal's structure, and relaxing or resizing it with learned potentials"}, "ground_state": {"method": "r²SCAN", "program": "dft", "energy_above_hull_meV_per_atom": 0, "magnetic_order": "ferromagnetic"}, "notes_on_the_results": {"notes": ["An oxide or a halide without a gap is often a false metal, whose couplings can be far from the real crystal's.", "In this calculation it is a metal.", "All of one atom's couplings add up to: Tc +95.8 meV. The model fades them out between 12 and 24 Å, and each sum is of the faded ones, though the chief couplings are given whole.", "This order isn't quite stable in the model, but cooling it in UppASD finds nothing that is lower by a thousandth of its energy.", "In a classical Monte Carlo (UppASD) it orders at 159 K, against 370 K in mean field. In two directions or three the order has next to no stiffness against a slow twist, since its couplings are weak there, or cancel. The Monte Carlo's figure then rests on what little holds the order together, and on the shape of the sample that was simulated, so it isn't given as a value. Whether and where the real crystal orders would also depend on quantum fluctuations and on the anisotropy, which is left out.", "The magnons are from linear spin-wave theory without anisotropy, and some spins twist almost freely, at least in one direction, so no stiffness is given for the long waves. The higher magnons would be broadened by the electrons' spin flips. The model holds these small moments at a fixed size, so its magnons may be far off.", "The response is on a k-mesh of 675 points, with a smearing of 0.1 eV.", "A metal's distant couplings converge slowly. In our test on 142 metals of up to 16 atoms, by the force theorem, a k-mesh 1.5 times as fine, with the couplings faded out by 36 Å, changed the mean-field temperature by a median 1%. It changed those stiffnesses and magnon speeds that we would give as values by a median 3%, and one in ten by over 14%, and it reversed the order's stability against small turns in 9 of the metals.", "The remaining notes are on the crystal's structure and ground state.", "The Tc ions lie on a symmetry axis and, by a rough count from the net moment, may have their d level partly filled. Uniform strains that split it led to no clearly lower state, but no run started from a Jahn–Teller distortion that alternates from ion to ion. So r²SCAN could have missed a gap that needs such a distortion, or an order of the orbitals or charges."]}, "run_times": {"this_property": ["r²SCAN single point with exchange couplings (14 atoms, 675 k-points, spin-polarised): 9.9 min on 8 vCPUs (Intel Xeon).", "UppASD, classical Heisenberg Monte Carlo temperature scan with the model's ground state and spin waves (2 spins and 589 couplings per cell, supercells of some thousands of spins): 5.6 min on 2 vCPUs (AMD EPYC).", "Together these used 90 vCPU-minutes."]}}